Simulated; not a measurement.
{"subject": "Diffusion of the Co vacancy along the Σ5 (310)[001] symmetric tilt boundary of CoSi2 (fluorite)", "series": ["Vacancies, alone or with a guest, diffusing along the Σ5 (310)[001] symmetric tilt boundary of CoSi2 (fluorite), in which the moving element changes", "Diffusion of the Co vacancy along grain boundaries of CoSi2 (fluorite), in which the boundary changes"], "method": "Plane-wave PAW r²SCAN, at a cutoff of 510 eV, with no spin–orbit coupling, zero-point energy, tunnelling or entropy. The periodic cell has 174 sites and one defect, 8.4 Å from its images. Its size is fixed, as are the atoms at its second boundary, 12.4 Å away. The perfect crystal's cell has 96 sites, and meshes that are about as dense. A learned potential proposed the defect's forms and the hops between them, some of several atoms at once, within about 4.5 Å of the boundary. An optimiser of ours then relaxed on r²SCAN's forces the forms that might be lowest, and the forms and saddles of the lowest routes, aiming at 0.03 eV/Å, on 4 k-points and with a Gaussian smearing of 0.25 eV. Those runs had no spin. Hops in which atoms pass from site to site in a ring round the cell, or that take an antisite about half its width from the rest of the defect, were left out. Each relaxed hop was traced from end to end, in steps that move no atom by more than about 1 Å, so a short one may have no points but its ends and its top. No frequencies were calculated. Each energy is a single point on 26 k-points, with a search for lower electronic states, extrapolated from a smearing of 0.15 eV. There the program solves a few k-points and interpolates to the rest, and the search's trials take a coarser mesh. The other methods are such single points on r²SCAN's deciding structures, on 26 k-points, scaled to their own volume of CoSi2: PBEsol (390 eV, lengths × 0.9993) and RPBE (390 eV, lengths × 1.0144). Lengths, charges and moments are r²SCAN's. A route is a chain of hops that carries the defect on without end, at least partly along the named direction, and its migration barrier is its highest point over that defect's lowest form. Either element could hop into the vacancy, making antisites near it (up to three in the search's starts), so the defect is any such group that lacks one Co atom, and it travels whole. Routes that need a second vacancy are left out. The clean boundary has the crystal's composition, and a strongly bound defect may mean that a real one doesn't. Each migration barrier counts from the lowest state in its own cell, so where the boundary binds the mover it can have a higher one than the crystal and still carry more.", "known_errors": "In random cases without a gap, a second search, twice as hard and on another potential, changed the easiest direction's value by 0.03 eV on average (2% of the mean value), and by over 0.1 eV in 4 of 32, and the other direction's by 0.02 eV on average (1% of the mean value), and by over 0.1 eV in 3 of 32. In tests, mostly of metals' grain boundaries, a new search in a cell of about twice the area changed the easiest direction's value by 0.15 eV on average (8% of the mean value), and by over 0.1 eV in 7 of 12, and the other direction's by 0.13 eV on average (6% of the mean value), and by over 0.1 eV in 3 of 11. One ordered boundary or interface at 0 K isn't a real one, which is more disordered and has many routes. ", "lab_check": "Too few measurements could be compared to pass or fail our migration barriers in conducting compounds. The mean error of r²SCAN was 1.56 eV for 3 loosely measured activation energies of guests in films of TiN (205% of their size, with all of ours too high). Such measurements disagree widely, and a film may have open gaps between its grains.", "clean_boundary": {"method": "r²SCAN", "crystal": "fluorite", "sigma": 5, "disorientation_deg": 36.87, "energy_J_m2": 1.29, "excess_volume_A": 0.22, "roomiest_hole_radius_A": 2.49, "roomiest_hole_radius_in_the_bulk_A": 2.3, "repeat_in_coincidence_cells": 2, "found_by": "A search of 6,984 trials on interatomic potentials, ranked by the learned PET-MAD, varied the grains' slide, the boundary's number of atoms and its repeat, at the crystal's composition. r²SCAN relaxed the lowest candidates, and this is the lowest of those that ended soundly, or the simplest that ties with it. Another form lies within 3% of its energy."}, "in_the_perfect_crystal": [{"defect": "the Co vacancy", "searched": {"PET-OMAT": {"starts": 76, "forms": 35, "paths": 218}, "r²SCAN": {"forms": 7, "paths": 2, "further_tops_looked_at": 4}}, "forms": [{"form": "A", "emptiest_Co_site_before_it_was_emptied": {"neighbours_A": {"Si": [2.3, 2.3, 2.3, 2.3, 2.3, 2.3, 2.3, 2.3]}, "next_atom_beyond_those_A": 3.76, "Voronoi_volume_A3": 10.6}, "nearest_atom_to_that_site_now_A": 2.27, "over_the_lowest_form_eV": {"r²SCAN": 0.0}}, {"form": "B", "emptiest_Co_site_before_it_was_emptied": {"neighbours_A": {"Si": [2.3, 2.3, 2.3, 2.3, 2.3, 2.3, 2.3, 2.3]}, "next_atom_beyond_those_A": 3.76, "Voronoi_volume_A3": 10.6}, "nearest_atom_to_that_site_now_A": 2.27, "host_atoms_well_off_their_sites": 1, "over_the_lowest_form_eV": {"r²SCAN": 1.42}}, {"form": "C", "antisites": ["Si on Co, 4.4 Å from the empty site"], "element_of_the_empty_site": "Si", "emptiest_Si_site_before_it_was_emptied": {"neighbours_A": {"Co": [2.3, 2.3, 2.3, 2.3], "Si": [2.66, 2.66, 2.66, 2.66, 2.66, 2.66]}, "next_atom_beyond_those_A": 3.76, "Voronoi_volume_A3": 13.5}, "nearest_atom_to_that_site_now_A": 2.15, "over_the_lowest_form_eV": {"r²SCAN": 2.16}}, {"form": "D", "antisites": ["Co on Si, 2.3 Å from the empty site", "Si on Co, 3.8 Å from the empty site"], "element_of_the_empty_site": "Co", "emptiest_Co_site_before_it_was_emptied": {"neighbours_A": {"Si": [2.3, 2.3, 2.3, 2.3, 2.3, 2.3, 2.3, 2.3]}, "next_atom_beyond_those_A": 3.76, "Voronoi_volume_A3": 10.6}, "nearest_atom_to_that_site_now_A": 1.95, "over_the_lowest_form_eV": {"r²SCAN": 2.42}}, {"form": "E", "antisites": ["Si on Co, 3.8 Å from the empty site"], "atoms_between_sites": ["Co"], "element_of_the_empty_site": "Co", "emptiest_Co_site_before_it_was_emptied": {"neighbours_A": {"Si": [2.3, 2.3, 2.3, 2.3, 2.3, 2.3, 2.3, 2.3]}, "next_atom_beyond_those_A": 3.76, "Voronoi_volume_A3": 10.6}, "nearest_atom_to_that_site_now_A": 2.16, "host_atoms_well_off_their_sites": 1, "over_the_lowest_form_eV": {"r²SCAN": 2.59}}, {"form": "F", "antisites": ["Si on Co, 2.3 Å from the empty site", "Si on Co, 2.3 Å from the empty site"], "atoms_between_sites": ["Co"], "element_of_the_empty_site": "Si", "emptiest_Si_site_before_it_was_emptied": {"neighbours_A": {"Co": [2.3, 2.3, 2.3, 2.3], "Si": [2.66, 2.66, 2.66, 2.66, 2.66, 2.66]}, "next_atom_beyond_those_A": 3.76, "Voronoi_volume_A3": 13.5}, "nearest_atom_to_that_site_now_A": 1.96, "host_atoms_well_off_their_sites": 1, "over_the_lowest_form_eV": {"r²SCAN": 2.94}}, {"form": "G", "emptiest_Co_site_before_it_was_emptied": {"neighbours_A": {"Si": [2.3, 2.3, 2.3, 2.3, 2.3, 2.3, 2.3, 2.3]}, "next_atom_beyond_those_A": 3.76, "Voronoi_volume_A3": 10.6}, "nearest_atom_to_that_site_now_A": 2.26, "host_atoms_well_off_their_sites": 2, "over_the_lowest_form_eV": {"r²SCAN": 3.37}}], "main_hops": [{"hop": 1, "between_forms": ["A", "B"], "atoms_that_move_A": [["Co", 2.55]], "Co_at_the_top": {"neighbours_A": {"Si": [2.13, 2.14, 2.16, 2.17]}, "next_atom_beyond_those_A": 2.74, "Voronoi_volume_A3": 13.2, "Bader_charge_e": -0.87}, "top_over_its_two_ends_eV": {"r²SCAN": [2.63, 1.2]}, "top_over_the_lowest_form_eV": {"r²SCAN": 2.63}}], "lowest_route_in_any_direction": {"hops_in_a_repeat": 2, "repeat_A": 3.76, "highest_hop": 1, "migration_barrier_eV": {"r²SCAN": 2.63, "PBEsol": 2.56, "RPBE": 2.32}}}], "at_the_boundary": [{"defect": "the Co vacancy", "searched": {"PET-OMAT": {"starts": 807, "forms": 326, "paths": 918}, "r²SCAN": {"forms": 36, "paths": 24, "further_tops_looked_at": 18}}, "forms": [{"form": "A", "antisites": ["Si on Co, 2.2 Å from the empty site", "Si on Co, 2.3 Å from the empty site"], "atoms_between_sites": ["Co"], "element_of_the_empty_site": "Si", "emptiest_Si_site_before_it_was_emptied": {"height_A": 0.01, "neighbours_A": {"Co": [2.25, 2.26, 2.31, 2.32], "Si": [2.42, 2.43, 2.67]}, "next_atom_beyond_those_A": 3.09, "Voronoi_volume_A3": 13.7}, "nearest_atom_to_that_site_now_A": 1.64, "over_the_lowest_form_eV": {"r²SCAN": 0.0}}, {"form": "B", "antisites": ["Si on Co, 2.3 Å from the empty site", "Si on Co, 4.0 Å from the empty site"], "atoms_between_sites": ["Co"], "element_of_the_empty_site": "Si", "emptiest_Si_site_before_it_was_emptied": {"height_A": 0.02, "neighbours_A": {"Co": [2.24, 2.26, 2.27], "Si": [2.42, 2.46, 2.46, 2.66]}, "next_atom_beyond_those_A": 2.93, "Voronoi_volume_A3": 13.5}, "nearest_atom_to_that_site_now_A": 1.89, "over_the_lowest_form_eV": {"r²SCAN": 0.02}}, {"form": "C", "antisites": ["Si on Co, 2.3 Å from the empty site", "Si on Co, 4.0 Å from the empty site"], "atoms_between_sites": ["Co"], "element_of_the_empty_site": "Si", "emptiest_Si_site_before_it_was_emptied": {"height_A": 0.02, "neighbours_A": {"Co": [2.24, 2.26, 2.27], "Si": [2.42, 2.46, 2.46, 2.66]}, "next_atom_beyond_those_A": 2.93, "Voronoi_volume_A3": 13.5}, "nearest_atom_to_that_site_now_A": 2.07, "host_atoms_well_off_their_sites": 1, "over_the_lowest_form_eV": {"r²SCAN": 0.05}}, {"form": "D", "antisites": ["Si on Co, 4.0 Å from the empty site"], "element_of_the_empty_site": "Si", "emptiest_Si_site_before_it_was_emptied": {"height_A": 0.02, "neighbours_A": {"Co": [2.24, 2.26, 2.27], "Si": [2.42, 2.46, 2.46, 2.66]}, "next_atom_beyond_those_A": 2.93, "Voronoi_volume_A3": 13.5}, "nearest_atom_to_that_site_now_A": 2.12, "over_the_lowest_form_eV": {"r²SCAN": 0.27}}, {"form": "E", "antisites": ["Co on Si, 4.3 Å from the empty site", "Si on Co, 4.2 Å from the empty site"], "element_of_the_empty_site": "Co", "emptiest_Co_site_before_it_was_emptied": {"height_A": 0.45, "neighbours_A": {"Si": [2.23, 2.28, 2.3, 2.33, 2.34, 2.37], "Co": [2.64]}, "next_atom_beyond_those_A": 2.96, "Voronoi_volume_A3": 12.8}, "nearest_atom_to_that_site_now_A": 2.1, "over_the_lowest_form_eV": {"r²SCAN": 0.31}}, {"form": "F", "emptiest_Co_site_before_it_was_emptied": {"height_A": 0.45, "neighbours_A": {"Si": [2.23, 2.28, 2.3, 2.33, 2.34, 2.37], "Co": [2.64]}, "next_atom_beyond_those_A": 2.96, "Voronoi_volume_A3": 12.8}, "nearest_atom_to_that_site_now_A": 2.06, "over_the_lowest_form_eV": {"r²SCAN": 0.33}}, {"form": "G", "emptiest_Co_site_before_it_was_emptied": {"height_A": 0.45, "neighbours_A": {"Si": [2.23, 2.28, 2.3, 2.33, 2.34, 2.37], "Co": [2.64]}, "next_atom_beyond_those_A": 2.96, "Voronoi_volume_A3": 12.8}, "nearest_atom_to_that_site_now_A": 1.85, "over_the_lowest_form_eV": {"r²SCAN": 0.34}}, {"form": "H", "antisites": ["Si on Co, 4.0 Å from the empty site"], "atoms_between_sites": ["Co", "Si"], "element_of_the_empty_site": "Si", "emptiest_Si_site_before_it_was_emptied": {"height_A": 0.02, "neighbours_A": {"Co": [2.24, 2.26, 2.27], "Si": [2.42, 2.46, 2.46, 2.66]}, "next_atom_beyond_those_A": 2.93, "Voronoi_volume_A3": 13.5}, "nearest_atom_to_that_site_now_A": 2.09, "host_atoms_well_off_their_sites": 1, "over_the_lowest_form_eV": {"r²SCAN": 0.44}}, {"form": "I", "antisites": ["Si on Co, 2.3 Å from the empty site"], "atoms_between_sites": ["Co"], "element_of_the_empty_site": "Si", "emptiest_Si_site_before_it_was_emptied": {"height_A": 0.01, "neighbours_A": {"Co": [2.25, 2.26, 2.31, 2.32], "Si": [2.42, 2.43, 2.67]}, "next_atom_beyond_those_A": 3.09, "Voronoi_volume_A3": 13.7}, "nearest_atom_to_that_site_now_A": 2.01, "host_atoms_well_off_their_sites": 1, "over_the_lowest_form_eV": {"r²SCAN": 0.52}}, {"form": "J", "antisites": ["Si on Co, 2.3 Å from the empty site"], "atoms_between_sites": ["Co"], "element_of_the_empty_site": "Si", "emptiest_Si_site_before_it_was_emptied": {"height_A": 0.19, "neighbours_A": {"Co": [2.34, 2.4, 2.51, 2.51, 2.52], "Si": [2.54, 2.56, 2.58, 2.66, 2.94]}, "next_atom_beyond_those_A": 3.38, "Voronoi_volume_A3": 13.6}, "nearest_atom_to_that_site_now_A": 2.32, "host_atoms_well_off_their_sites": 1, "over_the_lowest_form_eV": {"r²SCAN": 1.23}}, {"form": "K", "emptiest_Co_site_before_it_was_emptied": {"height_A": 2.04, "neighbours_A": {"Si": [2.25, 2.26, 2.26, 2.27, 2.33, 2.36, 2.39], "Co": [2.56]}, "next_atom_beyond_those_A": 2.96, "Voronoi_volume_A3": 10.9}, "nearest_atom_to_that_site_now_A": 2.09, "host_atoms_well_off_their_sites": 1, "over_the_lowest_form_eV": {"r²SCAN": 1.46}}, {"form": "L", "antisites": ["Co on Si, 2.5 Å from the empty site", "Si on Co, 4.5 Å from the empty site"], "atoms_between_sites": ["Co"], "element_of_the_empty_site": "Co", "emptiest_Co_site_before_it_was_emptied": {"height_A": 1.96, "neighbours_A": {"Si": [2.29, 2.29, 2.3, 2.33, 2.34, 2.36, 2.4, 2.52], "Co": [2.97]}, "next_atom_beyond_those_A": 3.55, "Voronoi_volume_A3": 11.2}, "nearest_atom_to_that_site_now_A": 2.01, "host_atoms_well_off_their_sites": 1, "over_the_lowest_form_eV": {"r²SCAN": 1.47}}, {"form": "M", "emptiest_Co_site_before_it_was_emptied": {"height_A": 0.06, "neighbours_A": {"Si": [2.24, 2.28, 2.34, 2.37, 2.38, 2.5, 2.5, 2.58, 2.69]}, "next_atom_beyond_those_A": 3.63, "Voronoi_volume_A3": 12.0}, "nearest_atom_to_that_site_now_A": 2.03, "over_the_lowest_form_eV": {"r²SCAN": 1.62}}, {"form": "N", "emptiest_Co_site_before_it_was_emptied": {"height_A": 1.21, "neighbours_A": {"Si": [2.22, 2.25, 2.26, 2.29, 2.38, 2.51, 2.53], "Co": [2.49, 2.63]}, "next_atom_beyond_those_A": 3.22, "Voronoi_volume_A3": 11.5}, "nearest_atom_to_that_site_now_A": 1.88, "host_atoms_well_off_their_sites": 1, "over_the_lowest_form_eV": {"r²SCAN": 1.78}}, {"form": "O", "emptiest_Co_site_before_it_was_emptied": {"height_A": 0.06, "neighbours_A": {"Si": [2.24, 2.28, 2.34, 2.37, 2.38, 2.5, 2.5, 2.58, 2.69]}, "next_atom_beyond_those_A": 3.63, "Voronoi_volume_A3": 12.0}, "nearest_atom_to_that_site_now_A": 1.91, "host_atoms_well_off_their_sites": 1, "over_the_lowest_form_eV": {"r²SCAN": 2.29}}, {"form": "P", "emptiest_Co_site_before_it_was_emptied": {"height_A": 0.06, "neighbours_A": {"Si": [2.24, 2.28, 2.34, 2.37, 2.38, 2.5, 2.5, 2.58, 2.69]}, "next_atom_beyond_those_A": 3.63, "Voronoi_volume_A3": 12.0}, "nearest_atom_to_that_site_now_A": 1.85, "host_atoms_well_off_their_sites": 1, "over_the_lowest_form_eV": {"r²SCAN": 2.89}}], "main_hops": [{"hop": 1, "between_forms": ["K", "I"], "atoms_that_move_A": [["Co", 2.34], ["Si", 2.25]], "Co_at_the_top": {"height_A": 0.99, "neighbours_A": {"Si": [2.21, 2.29, 2.32, 2.42]}, "next_atom_beyond_those_A": 2.73, "Voronoi_volume_A3": 14.4, "Bader_charge_e": -0.31, "moment_muB": 0.97}, "top_over_its_two_ends_eV": {"r²SCAN": [0.93, 1.87]}, "top_over_the_lowest_form_eV": {"r²SCAN": 2.39}}, {"hop": 2, "between_forms": ["L", "J"], "atoms_that_move_A": [["Co", 2.46]], "Co_at_the_top": {"height_A": 0.99, "neighbours_A": {"Si": [2.21, 2.29, 2.32, 2.41]}, "next_atom_beyond_those_A": 2.73, "Voronoi_volume_A3": 14.4, "Bader_charge_e": -0.31, "moment_muB": 0.97}, "top_over_its_two_ends_eV": {"r²SCAN": [0.93, 1.17]}, "top_over_the_lowest_form_eV": {"r²SCAN": 2.4}}, {"hop": 3, "between_forms": ["E", "L"], "atoms_that_move_A": [["Co", 2.42]], "Co_at_the_top": {"height_A": 2.04, "neighbours_A": {"Si": [2.14, 2.16, 2.18, 2.3]}, "next_atom_beyond_those_A": 2.7, "Voronoi_volume_A3": 13.3, "Bader_charge_e": -0.66}, "top_over_its_two_ends_eV": {"r²SCAN": [2.29, 1.13]}, "top_over_the_lowest_form_eV": {"r²SCAN": 2.6}}, {"hop": 4, "between_forms": ["G", "K"], "atoms_that_move_A": [["Co", 2.47]], "Co_at_the_top": {"height_A": 2.03, "neighbours_A": {"Si": [2.14, 2.16, 2.18, 2.3]}, "next_atom_beyond_those_A": 2.69, "Voronoi_volume_A3": 13.3, "Bader_charge_e": -0.66}, "top_over_its_two_ends_eV": {"r²SCAN": [2.27, 1.15]}, "top_over_the_lowest_form_eV": {"r²SCAN": 2.61}}, {"hop": 5, "between_forms": ["F", "K"], "atoms_that_move_A": [["Co", 2.43]], "Co_at_the_top": {"height_A": 2.03, "neighbours_A": {"Si": [2.14, 2.16, 2.18, 2.3]}, "next_atom_beyond_those_A": 2.69, "Voronoi_volume_A3": 13.3, "Bader_charge_e": -0.66}, "top_over_its_two_ends_eV": {"r²SCAN": [2.28, 1.15]}, "top_over_the_lowest_form_eV": {"r²SCAN": 2.61}}, {"hop": 6, "between_forms": ["P", "N"], "atoms_that_move_A": [["Co", 2.33], ["Si", 1.46]], "Co_at_the_top": {"height_A": 0.26, "neighbours_A": {"Si": [2.18, 2.21, 2.22, 2.28, 2.42]}, "next_atom_beyond_those_A": 2.8, "Voronoi_volume_A3": 13.4, "Bader_charge_e": -0.66, "moment_muB": 0.02}, "top_over_its_two_ends_eV": {"r²SCAN": [0.4, 1.5]}, "top_over_the_lowest_form_eV": {"r²SCAN": 3.29}}, {"hop": 7, "between_forms": ["M", "P"], "atoms_that_move_A": [["Co", 2.8]], "Co_at_the_top": {"height_A": 0.82, "neighbours_A": {"Si": [2.13, 2.15, 2.21, 2.29], "Co": [2.5]}, "next_atom_beyond_those_A": 2.69, "Voronoi_volume_A3": 13.5, "Bader_charge_e": -0.69, "moment_muB": 0.64}, "top_over_its_two_ends_eV": {"r²SCAN": [1.89, 0.62]}, "top_over_the_lowest_form_eV": {"r²SCAN": 3.51}}, {"hop": 8, "between_forms": ["M", "O"], "atoms_that_move_A": [["Co", 2.86]], "Co_at_the_top": {"height_A": 0.04, "neighbours_A": {"Si": [2.11, 2.11, 2.16, 2.17]}, "next_atom_beyond_those_A": 2.48, "Voronoi_volume_A3": 13.4, "Bader_charge_e": -1.07, "moment_muB": 0.45}, "top_over_its_two_ends_eV": {"r²SCAN": [2.01, 1.34]}, "top_over_the_lowest_form_eV": {"r²SCAN": 3.63}}], "lowest_route_along_[001]": {"hops_in_a_repeat": 11, "repeat_A": {"[001]": 10.63, "[1-30]": 0.0}, "highest_hop": 4, "migration_barrier_eV": {"r²SCAN": 2.61, "PBEsol": 2.23, "RPBE": 2.14}}, "lowest_route_along_[1-30]": {"hops_in_a_repeat": 10, "repeat_A": {"[001]": 10.63, "[1-30]": 8.4}, "highest_hop": 8, "migration_barrier_eV": {"r²SCAN": 3.63, "PBEsol": 3.35, "RPBE": 3.12}}}], "result": {"in the perfect crystal": {"migration_barrier_eV": {"r²SCAN": 2.63, "PBEsol": 2.56, "RPBE": 2.32}}, "along [001]": {"migration_barrier_eV": {"r²SCAN": 2.61, "PBEsol": 2.23, "RPBE": 2.14}}, "along [1-30]": {"migration_barrier_eV": {"r²SCAN": 3.63, "PBEsol": 3.35, "RPBE": 3.12}}, "segregation_energy_eV_negative_if_bound": {"r²SCAN": -1.35, "PBEsol": -1.02, "RPBE": -1.07}, "easiest_top_over_the_lowest_state_in_the_perfect_crystal_eV": {"r²SCAN": 1.26, "PBEsol": 1.2, "RPBE": 1.07}, "easiest_direction_less_the_perfect_crystal_eV": {"r²SCAN": -0.02, "PBEsol": -0.33, "RPBE": -0.17}, "agreement": "In PBEsol and RPBE the migration barrier is lower along the boundary. In r²SCAN the difference is within 0.05 eV of zero. They span 0.31 eV, or 94% of the largest.", "with_the_segregation_energy_counted": {"about": "That difference plus the segregation energy is the change in the activation energy of the flux that this defect carries, while it's dilute and in equilibrium with the perfect crystal. A strongly bound one soon fills its sites, and then gains less. Another defect may carry more.", "easiest_direction_less_the_perfect_crystal_eV": {"r²SCAN": -1.37, "PBEsol": -1.36, "RPBE": -1.24}, "agreement": "The methods agree on the sign. In r²SCAN, PBEsol and RPBE that flux has a lower activation energy along the boundary. They span 0.13 eV, or 9% of the largest."}, "log10_rates": {"about": "The common logarithm of (kT/h) exp(−E/kT), per second, with that migration barrier as E. The prefactor is assumed, and entropies and correlation are left out, so it may be off by a few powers of ten. It's for a defect that is already there.", "at_100_C": {"easiest direction": {"r²SCAN": -22.4, "PBEsol": -17.2, "RPBE": -16.0, "spread": 6.4}, "perfect crystal": {"r²SCAN": -22.6, "PBEsol": -21.7, "RPBE": -18.4, "spread": 4.2}}, "at_400_C": {"easiest direction": {"r²SCAN": -6.4, "PBEsol": -3.5, "RPBE": -2.9, "spread": 3.5}, "perfect crystal": {"r²SCAN": -6.5, "PBEsol": -6.0, "RPBE": -4.2, "spread": 2.3}}}}, "structures": {"of": "the Co vacancy, at the boundary, relaxed in r²SCAN", "cell_A": [[10.6311, 0.0, 0.0], [0.0, 8.4046, 0.0], [0.0, 0.0, 24.8159]], "boundary_at_z_A": 12.41, "symbols": "Si Si Si Si Si Si Si Si Si Si Si Si Si Si Si Si Si Si Si Si Co Co Co Co Co Co Co Co Co Co Si Si Si Si Si Si Si Si Si Si Si Si Si Si Si Si Si Si Si Si Si Si Si Si Si Si Si Si Si Si Si Si Si Si Si Si Si Si Si Si Si Si Si Si Si Si Si Si Si Si Si Si Si Si Si Si Si Si Si Si Si Si Si Si Si Si Si Si Si Si Si Si Si Si Si Si Si Si Si Si Si Si Si Si Si Si Si Si Si Si Si Si Si Si Si Si Co Co Co Co Co Co Co Co Co Co Co Co Co Co Co Co Co Co Co Co Co Co Co Co Co Co Co Co Co Co Co Co Co Co Co Co Co Co Co Co Co Co Co Co Co Co Co", "lowest_form_A": [[3.66, 7.07, 0.01], [0.06, 6.96, 0.96], [9.3, 2.71, 1.14], [1.3, 2.67, 1.15], [3.94, 2.69, 1.15], [6.72, 2.5, 1.17], [1.42, 0.26, 1.95], [9.24, 0.24, 1.96], [4.04, 0.05, 1.97], [6.64, 0.03, 1.98], [1.36, 8.12, 22.98], [9.35, 8.11, 22.99], [9.25, 2.19, 23.51], [1.4, 2.17, 23.52], [6.73, 2.35, 23.58], [3.94, 2.54, 23.59], [6.38, 4.64, 24.62], [8.87, 5.31, 24.75], [1.8, 5.15, 24.79], [7.25, 7.15, 24.79], [2.72, 0.79, 0.03], [8.02, 0.85, 0.06], [5.47, 6.51, 1.22], [7.83, 4.4, 1.83], [2.63, 4.32, 1.97], [8.08, 4.06, 22.85], [5.45, 6.57, 23.54], [0.08, 6.29, 23.7], [10.61, 3.74, 24.37], [4.04, 4.79, 24.64], [9.25, 6.01, 2.79], [1.36, 6.0, 2.82], [3.97, 5.98, 2.88], [6.67, 6.02, 3.01], [9.23, 3.54, 3.63], [6.61, 3.5, 3.66], [1.33, 3.52, 3.67], [3.98, 3.48, 3.68], [1.31, 1.0, 4.51], [3.99, 1.0, 4.5], [6.62, 0.99, 4.51], [9.31, 1.02, 4.53], [1.31, 6.9, 5.34], [3.98, 6.9, 5.35], [9.3, 6.9, 5.37], [6.62, 6.91, 5.38], [1.32, 4.39, 6.15], [9.26, 4.39, 6.15], [3.95, 4.36, 6.23], [6.63, 4.36, 6.24], [9.26, 1.84, 7.05], [1.33, 1.84, 7.06], [3.97, 1.86, 7.1], [6.62, 1.86, 7.08], [1.32, 7.77, 7.92], [9.27, 7.77, 7.91], [3.98, 7.76, 7.93], [6.6, 7.76, 7.94], [9.31, 5.25, 8.66], [1.28, 5.26, 8.65], [6.65, 5.24, 8.72], [3.93, 5.25, 8.72], [9.28, 2.71, 9.48], [3.92, 2.75, 9.59], [1.29, 2.72, 9.51], [6.64, 2.73, 9.61], [3.93, 0.3, 10.65], [6.62, 0.27, 10.61], [9.23, 0.31, 10.6], [1.32, 0.32, 10.59], [1.49, 6.33, 11.09], [9.12, 6.29, 11.1], [3.93, 6.08, 11.17], [6.66, 6.07, 11.18], [3.88, 3.68, 12.12], [1.57, 3.24, 12.35], [9.06, 3.37, 12.36], [5.64, 1.47, 13.36], [6.7, 3.69, 12.14], [10.53, 1.38, 13.33], [1.31, 5.69, 13.49], [9.34, 5.69, 13.5], [6.69, 5.75, 13.57], [3.95, 5.76, 13.54], [9.21, 8.12, 14.35], [1.38, 8.15, 14.27], [6.75, 8.14, 14.43], [3.99, 8.11, 14.34], [1.31, 2.39, 15.15], [9.26, 2.36, 15.2], [6.72, 2.37, 15.31], [4.03, 2.47, 15.3], [1.37, 4.86, 16.0], [3.99, 4.87, 16.05], [9.28, 4.86, 16.01], [6.68, 4.86, 16.05], [9.35, 7.37, 16.89], [6.63, 7.38, 16.92], [4.0, 7.42, 16.88], [1.36, 7.41, 16.83], [9.33, 1.52, 17.74], [6.66, 1.51, 17.77], [1.37, 1.52, 17.67], [3.99, 1.51, 17.71], [9.31, 4.03, 18.54], [1.34, 4.04, 18.52], [6.65, 4.05, 18.6], [4.0, 4.05, 18.58], [1.36, 6.56, 19.41], [9.32, 6.58, 19.4], [6.67, 6.57, 19.44], [3.99, 6.56, 19.45], [9.34, 0.67, 20.2], [1.36, 0.66, 20.23], [6.64, 0.7, 20.27], [4.01, 0.7, 20.29], [1.29, 3.14, 21.04], [9.34, 3.16, 21.09], [3.92, 3.23, 21.09], [6.7, 3.23, 21.11], [1.32, 5.74, 21.84], [6.73, 5.7, 21.89], [9.34, 5.72, 21.9], [3.97, 5.65, 22.04], [6.66, 8.31, 22.74], [4.03, 8.31, 22.78], [5.31, 1.78, 2.72], [10.6, 1.86, 2.81], [2.65, 7.73, 3.64], [8.0, 7.74, 3.68], [10.59, 5.21, 4.46], [5.3, 5.16, 4.57], [7.94, 2.68, 5.34], [2.66, 2.67, 5.36], [10.62, 0.17, 6.22], [5.29, 0.18, 6.21], [2.64, 6.09, 7.03], [7.95, 6.08, 7.04], [-0.02, 3.55, 7.82], [5.29, 3.57, 7.96], [2.64, 1.01, 8.82], [7.93, 1.01, 8.81], [-0.03, 6.97, 9.62], [5.29, 6.94, 9.68], [8.07, 4.39, 10.4], [2.5, 4.42, 10.41], [5.28, 2.11, 11.34], [10.58, 2.09, 11.28], [0.03, 4.81, 11.71], [7.91, 7.49, 12.5], [2.71, 7.57, 12.46], [3.43, 1.63, 13.34], [2.69, 3.97, 14.21], [7.95, 3.98, 14.23], [5.32, 6.52, 15.16], [0.01, 6.52, 15.16], [8.0, 0.64, 16.09], [2.68, 0.72, 15.88], [0.0, 3.19, 16.83], [5.34, 3.2, 16.91], [2.68, 5.73, 17.7], [7.98, 5.72, 17.72], [0.06, 8.25, 18.53], [5.31, 8.24, 18.58], [7.99, 2.36, 19.43], [2.66, 2.34, 19.38], [10.63, 4.86, 20.21], [5.32, 4.87, 20.31], [8.03, 7.46, 21.14], [2.68, 7.43, 21.16], [10.64, 1.36, 21.96], [5.32, 1.62, 22.03], [2.46, 4.03, 22.76]], "top_of_the_easiest_route_A": [[3.66, 7.07, 0.01], [0.06, 6.96, 0.96], [9.3, 2.71, 1.14], [1.3, 2.67, 1.15], [3.94, 2.69, 1.15], [6.72, 2.5, 1.17], [1.42, 0.26, 1.95], [9.24, 0.24, 1.96], [4.04, 0.05, 1.97], [6.64, 0.03, 1.98], [1.36, 8.12, 22.98], [9.35, 8.11, 22.99], [9.25, 2.19, 23.51], [1.4, 2.17, 23.52], [6.73, 2.35, 23.58], [3.94, 2.54, 23.59], [6.38, 4.64, 24.62], [8.87, 5.31, 24.75], [1.8, 5.15, 24.79], [7.25, 7.15, 24.79], [2.72, 0.79, 0.03], [8.02, 0.85, 0.06], [5.47, 6.51, 1.22], [7.83, 4.4, 1.83], [2.63, 4.32, 1.97], [8.08, 4.06, 22.85], [5.45, 6.57, 23.54], [0.08, 6.29, 23.7], [10.61, 3.74, 24.37], [4.04, 4.79, 24.64], [9.27, 6.0, 2.78], [1.35, 5.99, 2.82], [3.96, 5.98, 2.86], [6.68, 6.01, 2.99], [9.24, 3.53, 3.6], [6.62, 3.48, 3.65], [1.34, 3.51, 3.67], [3.97, 3.46, 3.67], [1.31, 0.98, 4.51], [3.97, 0.99, 4.49], [6.63, 0.97, 4.5], [9.33, 0.98, 4.51], [1.32, 6.86, 5.35], [3.96, 6.85, 5.33], [9.31, 6.89, 5.33], [6.62, 6.88, 5.33], [1.3, 4.34, 6.19], [9.3, 4.33, 6.14], [3.98, 4.31, 6.21], [6.65, 4.33, 6.14], [9.29, 1.82, 7.02], [1.31, 1.83, 7.07], [3.98, 1.8, 7.04], [6.64, 1.78, 7.01], [1.28, 7.67, 7.92], [9.29, 7.74, 7.9], [4.02, 7.66, 7.88], [6.61, 7.71, 7.85], [9.32, 5.32, 8.46], [1.4, 5.17, 8.74], [6.66, 5.18, 8.58], [4.01, 5.15, 8.68], [9.28, 2.46, 9.45], [3.98, 2.61, 9.42], [1.39, 2.64, 9.57], [6.64, 2.73, 9.67], [3.99, 0.05, 10.36], [6.6, 0.08, 10.4], [9.27, 0.23, 10.57], [1.3, 0.19, 10.54], [1.4, 5.96, 11.18], [9.32, 6.32, 11.39], [3.96, 6.05, 11.17], [6.88, 5.67, 11.08], [4.31, 3.78, 12.27], [1.79, 3.13, 12.22], [8.92, 3.34, 12.35], [3.38, 1.27, 12.4], [7.03, 1.37, 12.4], [10.61, 1.48, 13.35], [1.36, 5.79, 13.56], [9.27, 5.85, 13.66], [6.68, 5.7, 13.53], [3.92, 5.9, 13.58], [9.2, 8.25, 14.38], [1.43, 8.23, 14.34], [6.59, 8.38, 14.39], [4.01, 8.38, 14.39], [1.36, 2.42, 15.2], [9.3, 2.42, 15.23], [6.67, 2.47, 15.27], [3.95, 2.44, 15.37], [1.38, 4.9, 16.03], [4.0, 4.93, 16.04], [9.32, 4.92, 16.08], [6.66, 4.94, 16.05], [9.32, 7.45, 16.91], [6.63, 7.44, 16.89], [4.02, 7.44, 16.91], [1.33, 7.43, 16.92], [9.31, 1.56, 17.74], [6.64, 1.58, 17.75], [1.34, 1.55, 17.75], [4.0, 1.56, 17.76], [9.3, 4.06, 18.55], [1.35, 4.07, 18.56], [6.66, 4.11, 18.61], [3.99, 4.09, 18.62], [1.35, 6.59, 19.42], [9.31, 6.6, 19.42], [6.67, 6.6, 19.46], [3.99, 6.6, 19.46], [9.3, 0.71, 20.23], [1.36, 0.68, 20.25], [6.64, 0.73, 20.28], [4.01, 0.72, 20.3], [1.28, 3.16, 21.06], [9.34, 3.18, 21.09], [3.93, 3.26, 21.11], [6.69, 3.26, 21.12], [1.33, 5.75, 21.85], [6.74, 5.72, 21.9], [9.33, 5.73, 21.92], [3.96, 5.67, 22.06], [6.66, 8.32, 22.75], [4.03, 8.32, 22.78], [5.31, 1.77, 2.72], [10.61, 1.85, 2.81], [2.64, 7.72, 3.63], [8.01, 7.72, 3.66], [10.6, 5.18, 4.46], [5.29, 5.14, 4.53], [7.98, 2.65, 5.31], [2.63, 2.66, 5.37], [10.63, 0.14, 6.22], [5.29, 0.13, 6.17], [2.65, 6.01, 7.05], [7.95, 6.06, 6.97], [-0.02, 3.54, 7.97], [5.39, 3.49, 7.87], [2.64, 0.89, 8.74], [7.91, 0.95, 8.76], [-0.02, 6.82, 9.67], [5.41, 6.75, 9.64], [9.49, 4.39, 10.38], [2.77, 4.28, 10.42], [5.19, 1.84, 11.16], [10.56, 2.09, 11.26], [6.64, 3.61, 12.18], [7.86, 7.65, 12.46], [2.64, 7.56, 12.4], [5.2, 1.83, 13.63], [2.71, 4.04, 14.22], [8.06, 4.1, 14.33], [5.32, 6.63, 15.12], [0.04, 6.61, 15.2], [7.97, 0.73, 16.06], [2.64, 0.7, 16.07], [0.03, 3.23, 16.87], [5.32, 3.29, 16.94], [2.68, 5.76, 17.72], [7.97, 5.78, 17.74], [0.01, 8.28, 18.58], [5.33, 8.28, 18.6], [7.97, 2.4, 19.43], [2.67, 2.38, 19.43], [10.62, 4.88, 20.22], [5.32, 4.91, 20.33], [8.03, 7.47, 21.16], [2.68, 7.45, 21.17], [10.63, 1.37, 21.96], [5.32, 1.63, 22.04], [2.46, 4.04, 22.78]]}, "run_times": ["search for forms and paths on the learned potential PET-OMAT, 2 runs (173 atoms): 1,335 to 6,712 s each on 16 vCPUs (AMD EPYC, Intel Xeon).", "r²SCAN relaxations of forms, paths and saddles in the DFT code, 73 runs (95 to 173 atoms): 52 to 5,379 s each on 8 vCPUs (AMD EPYC, AMD EPYC 9755, Intel Xeon).", "search for forms and paths on the learned potential PET-OMAT, 18 runs (95 to 173 atoms): 4 to 1,576 s each on 8 vCPUs (AMD EPYC, Intel Xeon).", "r²SCAN single point, with a search for lower electronic states, in the DFT code, 11 runs (173 atoms): 624 to 2,359 s each on 16 vCPUs (AMD EPYC, Intel Xeon).", "r²SCAN single point, with a search for lower electronic states, in the DFT code, in which at least one calculation stopped for want of memory, 6 runs (173 atoms): 801 to 2,369 s each on 16 vCPUs (AMD EPYC, Intel Xeon).", "r²SCAN single point, with a search for lower electronic states, in the DFT code, 6 runs (173 atoms): 604 to 1,399 s each on 32 vCPUs (AMD EPYC 9755, Intel Xeon).", "r²SCAN single point, with a search for lower electronic states, in the DFT code, 7 runs (173 atoms): 46 to 63 s each on one H100.", "PBEsol stresses of the perfect crystal, for its lattice, in the DFT code (3 atoms): 6 s on 16 vCPUs (AMD EPYC).", "PBEsol single point, with a search for lower electronic states, in the DFT code, 5 runs (173 atoms): 19 to 24 s each on one H100.", "RPBE stresses of the perfect crystal, for its lattice, in the DFT code (3 atoms): 6 s on 16 vCPUs (AMD EPYC).", "RPBE single point, with a search for lower electronic states, in the DFT code, 5 runs (173 atoms): 23 to 32 s each on one H100.", "r²SCAN single point, with a search for lower electronic states, in the DFT code, 2 runs (95 to 174 atoms): 33 to 42 s each on one H200.", "PBEsol single point, with a search for lower electronic states, in the DFT code (174 atoms): 25 s on one H200.", "RPBE single point, with a search for lower electronic states, in the DFT code (174 atoms): 19 s on one H200.", "r²SCAN single point, with a search for lower electronic states, in the DFT code, 8 runs (95 to 96 atoms): 340 to 666 s each on 8 vCPUs (AMD EPYC).", "r²SCAN single point, with a search for lower electronic states, in the DFT code, in which at least one calculation stopped for want of memory (95 atoms): 644 s on 8 vCPUs (AMD EPYC).", "PBEsol single point, with a search for lower electronic states, in the DFT code, 3 runs (95 to 96 atoms): 149 to 234 s each on 8 vCPUs (AMD EPYC).", "RPBE single point, with a search for lower electronic states, in the DFT code, 3 runs (95 to 96 atoms): 137 to 205 s each on 8 vCPUs (AMD EPYC)."]}